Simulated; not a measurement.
{"property": "segregation of a dopant, solute or vacancy to a planar fault", "host": "HfN", "host_structure": "rock-salt", "fault": "coherent twin boundary through the cations on (1 1 1)", "guest": "V on a site of Hf", "series": ["Guests on sites of Hf at the coherent twin boundary through the cations on (1 1 1) in rock-salt HfN"], "definition": "A segregation energy is that of the cell with the guest at a site, less that with it at the reference, 7.9 Å from the fault's middle. A negative one means that the fault binds the guest. The crystal is mirrored across the boundary.", "method": "r²SCAN, with plane waves and PAW, in a fixed periodic cell of 252 sites, in which the faults lie 18 Å apart and the guest 9.6 Å from its images. The learned potential PET-MAD, which knows no charge, relaxed 12 starts, with the guest or its neighbours pushed off each site. r²SCAN relaxed every atom, from each ideal site, keeping each start's symmetry. The plane waves faded out smoothly about a cutoff of 510 eV, with Gaussian smearing of 0.2 eV, and energies are taken to zero width. It was relaxed on 3×3×1 k-points, and its energy is on 8×8×2. The DFT code's search for lower electronic states ran on each final structure, on the coarser mesh, and included magnetic ones. PBEsol and RPBE repeated the main sites as single points on r²SCAN's structures, at 480 and 480 eV. The structures were scaled by 0.995 for PBEsol and 1.011 for RPBE, which brings the pure host to that functional's own volume. There is no spin–orbit coupling, and no vibration or temperature. Neighbours are listed out to 2.76 Å, or to 1.22 times the nearest one's distance if that is more. The guest was also pushed 0.3 Å and relaxed again, at the twin's own site along the normal and both ways in the plane, and at the farthest site along the normal.", "known_errors": "These segregation energies haven't been checked against measurements. Wider or longer cells, or denser k-meshes, moved the energies of ten substitutional solutes in nonmagnetic elemental metals by 0.005 eV (5%) on average, and at most by 0.02. Larger cells weren't tried in compounds. A search with three times the starts and no symmetry changed one of 13 cases drawn at random, none of them an interstitial, by over 0.01 eV. That was Ni in TiN, by 0.06, which can leave its site in several directions. A metal's expansion is an estimate, corrected by the finer mesh's stress and a guessed stiffness, and can differ by 0.05 Å from its relaxed structure's.", "doubts": ["Some of these results are doubtful; see the notes after them."], "segregation_energy_on_the_site_nearest_the_fault's_middle_eV": {"r2SCAN": 0.99, "PBEsol": 0.388, "RPBE": 0.555}, "agreement": "The methods agree on the sign. They span 0.602, or 93% of their mean size.", "lowest_site_near_the_fault": {"height_ang": -2.65, "segregation_energy_eV": {"r2SCAN": 0.047, "PBEsol": 0.084, "RPBE": 0.063}}, "sites": [{"height_ang": 0.0, "segregation_energy_eV": {"r2SCAN": 0.99, "PBEsol": 0.388, "RPBE": 0.555}, "r2SCAN": {"without_the_guest": {"neighbours_ang": "6 N at 2.313", "bader_charge_e": 1.76}, "neighbours_ang": "6 N at 2.294", "move_off_the_site_ang": 0.0, "bader_charge_e": 1.19, "moment_muB": 1.17, "segregation_on_the_coarser_mesh_eV": 0.89}}, {"height_ang": -2.65, "segregation_energy_eV": {"r2SCAN": 0.047, "PBEsol": 0.084, "RPBE": 0.063}, "r2SCAN": {"without_the_guest": {"neighbours_ang": "3 N at 2.235, 3 N at 2.255", "bader_charge_e": 2.11}, "neighbours_ang": "3 N at 2.228, 3 N at 2.246", "move_off_the_site_ang": 0.07, "bader_charge_e": 1.43, "moment_muB": 2.04, "segregation_on_the_coarser_mesh_eV": 0.062}}, {"height_ang": -5.28, "segregation_energy_eV": {"r2SCAN": -0.017}, "r2SCAN": {"without_the_guest": {"neighbours_ang": "3 N at 2.259, 3 N at 2.279", "bader_charge_e": 2.0}, "neighbours_ang": "6 N at 2.248", "move_off_the_site_ang": 0.03, "bader_charge_e": 1.41, "moment_muB": 1.99, "segregation_on_the_coarser_mesh_eV": -0.041}}, {"height_ang": -7.87, "role": "the reference", "stands_at_eV": 0.0, "r2SCAN": {"without_the_guest": {"neighbours_ang": "3 N at 2.257, 3 N at 2.265", "bader_charge_e": 2.03}, "neighbours_ang": "6 N at 2.245", "move_off_the_site_ang": 0.01, "bader_charge_e": 1.41, "moment_muB": 1.99}}], "change_in_the_fault's_energy_for_each_percent_of_those_sites_mJ_per_m2": {"about": "It's an estimate for dilute guests spread at random, with no segregation. One part sums the energies on the 3 atomic planes of Hf nearest the fault, and is uncertain by about 0.9, from the reference alone. The other is from the fault's own stress, as each per cent changes the lattice by −0.045%, taken as alike along all axes.", "r2SCAN": 16.8, "its_parts": {"from_the_sites": 19.6, "from_the_lattice": -2.8}}, "relaxation_volume_at_the_reference_from_the_cell's_pressure_r2SCAN_ang3": -3.1, "clean_fault_r2SCAN": {"energy_mJ_per_m2": -98.4, "expansion_along_the_normal_ang": 0.09, "volume_for_each_site_ang3": 11.64}, "perfect_crystal_r2SCAN": {"space_group": "Fm-3m (225)", "unstrained_cell_to_which_the_indices_refer": {"a_ang": 4.526, "b_ang": 4.526, "c_ang": 4.526, "alpha": 90.0, "beta": 90.0, "gamma": 90.0}, "bulk_modulus_at_fixed_shape_and_sites_GPa": 282}, "structures_r2SCAN": {"about": "The atoms are those nearest the guest, in Å from it, with z along the fault's normal.", "cell_ang": [[9.6, 0.0, 0.0], [-4.8, 8.314, 0.0], [0.0, 0.0, 36.737]], "at_a_height_of_0.0_ang": ["V 0.000 0.000 0.000", "N -1.589 -0.918 -1.376", "N -1.589 -0.918 1.376", "N 0.000 1.836 -1.376", "N 0.000 1.836 1.376", "N 1.590 -0.917 -1.376", "N 1.590 -0.917 1.376", "Hf -1.601 -2.748 0.000", "Hf -3.180 -0.012 0.000", "Hf 1.580 2.761 0.000", "Hf 3.181 -0.012 0.000", "Hf 1.602 -2.748 0.000", "Hf -1.579 2.761 0.000", "Hf 1.590 0.918 -2.627", "Hf 1.590 0.918 2.627", "Hf 0.000 -1.835 -2.627", "Hf 0.000 -1.835 2.627", "Hf -1.589 0.918 -2.627", "Hf -1.589 0.918 2.627", "N 0.000 0.000 -3.931", "N 0.000 0.000 3.931", "N 3.188 1.841 -1.378", "N 3.188 1.841 1.378", "N 0.000 -3.681 -1.379", "N 0.000 -3.681 1.379", "N -3.188 1.841 -1.379", "N -3.188 1.841 1.379"], "at_the_reference": ["V 0.000 0.000 0.000", "N -1.591 -0.918 -1.290", "N 0.000 1.837 -1.290", "N 1.591 -0.918 -1.290", "N 1.586 0.916 1.301", "N 0.000 -1.831 1.301", "N -1.586 0.916 1.301", "Hf -1.586 -0.916 2.583", "Hf 0.000 1.832 2.583", "Hf 1.586 -0.916 2.583", "Hf 1.590 0.918 -2.583", "Hf 0.000 -1.836 -2.583", "Hf -1.590 0.918 -2.583", "Hf 1.586 2.749 0.017", "Hf -1.587 -2.748 0.017", "Hf 3.173 -0.001 0.017", "Hf 1.587 -2.748 0.017", "Hf -3.173 -0.001 0.017", "Hf -1.586 2.749 0.017", "N 0.000 0.000 -3.890", "N 3.201 1.848 -1.293", "N 0.000 -3.696 -1.293", "N -3.201 1.848 -1.293", "N 3.202 -1.849 1.305", "N 0.000 3.697 1.305", "N -3.202 -1.849 1.305", "N 0.000 0.000 3.935"]}, "notes_on_the_results": {"doubts": ["In PBEsol the largest moments at the main sites are 1.16, 0 and 1.42 μB, unlike r²SCAN's, so its energies are of another magnetic state.", "In RPBE the largest moments at the main sites are 1.65, 0 and 1.77 μB, unlike r²SCAN's, so its energies are of another magnetic state."]}, "run_times": ["r²SCAN relaxation of the perfect crystal, in the DFT code (2 atoms): 21 s on 8 vCPUs (AMD EPYC).", "a search of a boundary's structures on the learned potential PET-MAD (28 atoms): 53 s on 16 vCPUs (AMD EPYC).", "r²SCAN relaxation of a fault, with single points of it and of the perfect crystal, in the DFT code (28 atoms): 845 s on 16 vCPUs (AMD EPYC).", "a search of a guest's sites and forms on the learned potential PET-MAD (252 atoms): 86 s on 16 vCPUs (AMD EPYC).", "r²SCAN runs of the wide cell without a guest, in the DFT code, 2 runs (252 atoms): 228 to 1,404 s each on 16 vCPUs (AMD EPYC).", "r²SCAN relaxation and single point of a guest at one site, in the DFT code, 4 runs (252 atoms): 104 to 141 s each on one H100.", "r²SCAN relaxation and single point of a guest at one site, in the DFT code, 4 runs (252 atoms): 2,887 to 3,178 s each on 32 vCPUs (AMD EPYC).", "PBEsol search for the perfect crystal's volume, in the DFT code (2 atoms): 9 s on 8 vCPUs (AMD EPYC).", "PBEsol single points on r²SCAN's structures, in the DFT code, 3 runs (252 atoms): 87 to 93 s each on one H100.", "RPBE search for the perfect crystal's volume, in the DFT code (2 atoms): 13 s on 8 vCPUs (AMD EPYC).", "RPBE single points on r²SCAN's structures, in the DFT code, 3 runs (252 atoms): 87 to 107 s each on one H100."]}